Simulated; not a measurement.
{"formula": "CuCoSiS4", "space_group": "Imma", "property": "Bader charges", "method": {"name": "r²SCAN, with Bader's analysis of the density", "program": "our DFT code", "known_error": "In our tests on over 100 crystals, our DFT code's and VASP's mean charges of an element differed by 0.01 e in the median, and by about 0.3 e at most, in perchlorates, where our DFT code's match a calculation with all the electrons."}, "notes": ["Sites are numbered by element in the order of the structure's list, and are given only where an element's atoms differ by 0.05 e or more.", "A Bader charge is not an oxidation state: in a salt it's usually smaller, and in an alloy it also counts how the atoms share the space.", "Our own script averages the atoms' charges, and gives any maximum of the density on a bond between two like atoms of a non-metal or metalloid to those atoms.", "The remaining notes are on the crystal's structure and ground state.", "r²SCAN puts Cu's and Ag's filled d levels too high, so such a compound's gap is typically 0.6 to 1.1 eV too narrow, and can close."], "values": {"mean_charges_e": {"Cu": 0.57, "Co": 0.81, "Si": 2.48, "S": -0.96}, "charges_of_unlike_sites_e": {"S1": -0.86, "S2": -1.06}, "mean_basin_volumes_Å3": {"Cu": 13.3, "Co": 9.2, "Si": 5.6, "S": 20.2}}, "structure": {"cell": {"a": 6.801, "b": 6.753, "c": 9.481}, "sites": [["Cu", "4e", 0, 0.25, 0.6308], ["Co", "4c", 0.25, 0.25, 0.25], ["Si", "4a", 0, 0, 0], ["S", "8h", 0, 0.0261, 0.2392], ["S", "8i", 0.2664, 0.25, 0.489]], "relaxed_in": "r²SCAN", "starting_structure": "a guess, made by putting other elements into a known structure and scaling its cell"}, "ground_state": {"method": "r²SCAN", "program": "our DFT code", "energy_above_hull_meV_per_atom": 0, "magnetic_order": "none"}, "run_times": {"this_property": ["Our DFT code, r²SCAN single point with Bader charges (14 atoms, 192 k-points): 48 s on 4 vCPUs (AMD EPYC)."]}}